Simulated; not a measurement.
{"formula": "BaPbSi3O9", "space_group": "P-6c2", "property": "Bader charges", "method": {"name": "r²SCAN, with Bader's analysis of the density", "program": "our DFT code", "known_error": "In our tests on over 100 crystals, our DFT code's and VASP's mean charges of an element differed by 0.01 e in the median, and by about 0.3 e at most, in perchlorates, where our DFT code's match a calculation with all the electrons."}, "notes": ["Sites are numbered by element in the order of the structure's list, and are given only where an element's atoms differ by 0.05 e or more.", "A Bader charge is not an oxidation state: in a salt it's usually smaller, and in an alloy it also counts how the atoms share the space.", "Our own script averages the atoms' charges, and gives any maximum of the density on a bond between two like atoms of a non-metal or metalloid to those atoms.", "The values leave out spin–orbit coupling.", "The remaining notes are on the crystal's structure and ground state.", "The gap in r²SCAN is typically 20 to 30% too narrow, by our tests."], "structure": {"cell": {"a": 6.845, "c": 10.026}, "sites": [["Ba", "2a", 0, 0, 0], ["Pb", "2c", "1/3", "2/3", 0], ["Si", "6k", 0.4458, 0.0569, 0.25], ["O", "6k", 0.423, 0.2852, 0.25], ["O", "12l", 0.0775, 0.3965, 0.116]], "relaxed_in": "r²SCAN", "starting_structure": "a guess, made by putting other elements into another crystal's structure, and relaxing or resizing it with learned potentials"}, "values": {"mean_charges_e": {"Ba": 1.72, "Pb": 2.34, "Si": 3.33, "O": -1.56}, "charges_of_unlike_sites_e": {"O1": -1.69, "O2": -1.49}, "mean_basin_volumes_Å3": {"Ba": 26.4, "Pb": 13.2, "Si": 2.8, "O": 16.8}}, "ground_state": {"method": "r²SCAN", "program": "our DFT code", "energy_above_hull_meV_per_atom": 0, "magnetic_order": "none"}, "run_times": {"this_property": ["Our DFT code, r²SCAN single point with Bader charges (28 atoms, 144 k-points): 46 s on 4 vCPUs (AMD EPYC)."]}}